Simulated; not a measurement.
{"formula": "AcTiTaO6", "space_group": "C2", "property": "effective masses", "method": {"name": "r²SCAN without spin–orbit coupling or phonons, as the bare bands' conductivity masses, averaged over each edge's carriers at 300 K", "program": "The DFT code and BoltzTraP2 26.3.1"}, "notes": ["A carrier's mass is the harmonic mean over directions.", "The distance to the next band is the least at one k-point, among the states within 0.1 eV of the edge.", "Spin–orbit coupling on its heavy atoms can change the masses markedly.", "Coordinates of k are in the reciprocal axes of the conventional cell.", "The remaining notes are on the crystal's structure and ground state.", "In a wide-gap oxide of Ti, V, Nb, Ta, Mo or W, the gap in r²SCAN is typically 0 to 15% below the measured edge of absorption, by our tests."], "caution": "Some of these results are doubtful; see the notes after them.", "values": {"electron_mass_mₑ": 5.2, "electron_masses_by_direction_mₑ": {"at 5° from c": 3.0, "along b": 7.4, "at 5° from the normal to the bc plane": 8.8}, "electron_density_of_states_mass_mₑ": 6.7, "effective_density_of_conduction_states_at_300_K_per_cm3": 4.3e+20, "conduction_bottom_at": "zone-boundary point k = (0.5, 0.5, −0.5)", "distance_to_the_next_conduction_band_eV": 0.0, "hole_mass_mₑ": 3.5, "hole_masses_by_direction_mₑ": {"at 3° from [10−1]": 2.5, "at 22° from the normal to the ab plane": 4.0, "along b": 4.5}, "hole_density_of_states_mass_mₑ": 6.0, "effective_density_of_valence_states_at_300_K_per_cm3": 3.7e+20, "valence_top_at": "near k = (1, 0, −0.25)", "distance_to_the_next_valence_band_eV": 0.01}, "structure": {"cell": {"a": 11.64, "b": 8.947, "c": 5.287, "beta": 115.1}, "sites": [["Ac", "2a", 0, 0, 0], ["Ac", "2b", 0, 0.4078, 0.5], ["Ti", "4c", 0.2414, 0.621, 0.2083], ["Ta", "4c", 0.2384, 0.7861, 0.7047], ["O", "4c", 0.1414, 0.1666, 0.4003], ["O", "4c", 0.1416, 0.2417, 0.8987], ["O", "4c", 0.1437, 0.9488, 0.7642], ["O", "4c", 0.1466, 0.778, 0.2948], ["O", "4c", 0.1471, 0.6272, 0.8001], ["O", "4c", 0.1483, 0.4626, 0.2699]], "relaxed_in": "r²SCAN", "starting_structure": "a guess, made by putting other elements into another crystal's structure, and relaxing or resizing it with learned potentials"}, "ground_state": {"method": "r²SCAN", "program": "dft", "energy_above_hull_meV_per_atom": 0, "magnetic_order": "none"}, "notes_on_the_results": {"on_the_method": {"known_error": "We have no test on bands as narrow as its electrons' and holes', whose masses depend strongly on the functional, and whose real carriers often hop as small polarons."}}, "run_times": {"this_property": ["r²SCAN single point with band energies, 5 runs (18 atoms, 36 k-points): from 20 s (bands at 78 k-points) to 79 s (bands at 320 k-points) on 16 vCPUs, summing to 4.0 min.", "r²SCAN single point with band energies (18 atoms, 36 k-points, bands at 1 k-point): 30 s on 4 vCPUs (Intel Xeon).", "BoltzTraP2, band interpolation and Boltzmann transport (18 atoms, 12 bands, 404 irreducible k-points): 9 s on 4 vCPUs (Intel Xeon).", "Together these used 66 vCPU-minutes."]}}